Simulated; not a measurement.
{"film": "amorphous In–Ga–Zn oxide (In:Ga:Zn = 4:1:1)", "defect": "one added F", "series": "Added F atoms in amorphous In–Ga–Zn oxide (In:Ga:Zn = 4:1:1), from site to site", "method": "Plane-wave PAW DFT in our DFT code, at the one k-point (¼, ¼, ¼) and at the film's own fixed lattice. r²SCAN found the structures, with the middle of a smooth cutoff at 330 eV in the searches and then at 540 eV. HSE06, DD-PBE0 and HISS are single points at those structures, at 510 eV. DD-PBE0 has 1/ε∞ = 0.257 of exact exchange, by the film's calculated ε∞, and HISS is a double range-separated hybrid. An even number of electrons was relaxed without spin, and then tested for a lower magnetic state in r²SCAN, but not in the hybrids. \"HSE06, relaxed\" is no single point, but has each structure converged again in HSE06. At each charge DFT relaxed starting structures about the site. Where a first round of those gave a form of the wanted sort, with an even number of electrons, a learned potential proposed more. The lowest form of that sort was taken, which needn't be the lowest in the cell. Where hops were searched, it then settled, step by step, into any lower minimum that it reaches with its charge kept, either over less than 0.2 eV or, if that minimum is no hop away, by a way no higher than its lowest hop. The film wasn't annealed about it. Only the ion F⁻ was searched, between the film's atoms or in the place of an O that it pushes out. The first starts lay within about 3.5 Å of the chosen O, and were followed wherever they relaxed to. A hop moves the defect by over 1.5 Å, or changes which anions are bonded to each other. It keeps its charge all the way, and in r²SCAN has a barrier back of at least 0.15 eV. Ways on which the charge leaves for a band weren't aimed at, and don't count. A move of under 2.5 Å counts only if the ion both loses a metal and gains one. Changing places with an O was hardly searched. A hop may only cross the void that it's in, and leaving that can take several times as much, so the lowest doesn't show how mobile it is. A hop's barrier is r²SCAN's highest saddle over the start, with no zero-point energy or correction for images. Where it has several, those within 0.1 eV of that one were tested too, and some lower ones, as where its prefactor is large. Its rate adds the waiting time over any of them that lengthens the wait by a quarter or more in some method. An untested one may still be the slowest. A rate is along that one way, and counts no time in any minimum but the start. A hop's end may fall further. A single hop may be undone, so these aren't the activation energies of diffusion. Climbing-image nudged elastic bands (NEBs) ran towards the likeliest neighbouring minima. A saddle was sought at each hump, and any that converged was relaxed down both sides, until saddles, or NEBs with no hump, joined the two ends, or a few rounds had run. The lowest hops found are given, with each sort of end in turn. Rates are from harmonic transition-state theory with quantum modes and no thermal expansion, times Skodje and Truhlar's tunnelling factor for a parabolic barrier. A prefactor is one saddle's rate divided by exp(−barrier/kT), so it includes the zero-point energy, which the barrier leaves out. Every method's rate has r²SCAN's prefactor, in which any other mode within 15 cm⁻¹ of zero counts as 15. The modes are the whole cell's, at the lower cutoff. Structures and charges are r²SCAN's. A way that was still unjoined after a few rounds of NEBs was dropped, unless those put it under every joined hop, in which case more were run. In, Ga and Zn count as bonded to O, F or N within 2.65, 2.35 and 2.5 Å, and to Cl within 0.35 more. Two anions are bonded within 2.1 Å, or 2.3 with Cl. A metal's count of O leaves out an added O₂. Its bond to O is broken or made if it passes that length by 0.15 Å on both sides.", "film's_making": "The film is modelled by 7 cubic, periodic and stoichiometric cells of 174 atoms, with no surface and no hydrogen of their own. A learned potential cooled each from a melt, at 10 K/ps from 1,900 to 700 K, at no pressure. 1 more of this film's cells was dropped for beginning to crystallise. r²SCAN relaxed the cells to zero pressure, though a cube keeps a shear stress of about 1 GPa, and aged them: it put a vacancy (neutral, and +2) or a proton at each O, or a hydride beside each metal atom, relaxed, undid that and relaxed again, and kept any form that was over 0.04 eV lower with no O–O or metal–metal bond. A wider search can still find lower ones. A sputtered or ALD film isn't made so, and its structure may differ.", "known_errors": "At 14 sites of seven such defects in two compositions, r²SCAN's search was repeated with about twice the starts and paths. Two, of F and Cl in an O's place, found lower starts and hadn't ended. Of the others' 14 lowest barriers, eight stayed within 0.05 eV, and six fell, by 3 to 23%, so a lower hop is often missed. Converged again in cells four times as large, in r²SCAN at the lower cutoff, 13 barriers moved by 0.06 eV (root mean square; 4% of their mean), and one of them by about 20%. Another, which moves 26 atoms, didn't converge there. At the same structures, 94 r²SCAN barriers, none of them O₂'s, differed in VASP by 0.05 eV (root mean square; 4% of their mean), and the oxide ion's by 9%. Against the RPA at the same structures, 131 barriers of F, Cl, N₂ and the oxide ion differed by 8% in r²SCAN, 4% in HSE06, 5% in DD-PBE0 and 14% in HISS (root mean squares, over their mean of 1.3 eV). These defects' prefactors weren't tested, and nor was the harmonic approximation.", "lab_check": "We know of no measured barrier or rate that is surely this defect's, so these values are unchecked.", "cell": {"atoms": "In48 Ga12 Zn12 O102", "side_Å": 13.16, "film's_density_g/cm³": 6.37}, "site": "cell 1, site 98, an O that was chosen at random, apart from its cell's others", "charges": [{"charge": "−1", "start": {"it_is": "a fluoride ion", "its_anions": [{"atom": "F", "its_metals_(and_how_many_O_each_has)": "In at 2.08 Å (4 O), In at 2.16 Å (5 O), In at 2.27 Å (5 O)", "Bader_charge_e": -0.79}]}, "search": "21 relaxations at neighbouring places, 32 NEBs and 36 saddles, some of which may be the same", "hops": [{"hop": "F moves to another place", "its_move_Å": 2.09, "its_metals": {"kept": "In2", "lost": "In", "gained": "Zn"}, "saddles_on_the_way": 2, "film's_change": {"furthest_move": "F by 2.09 Å", "move_over_0.5_Å": "1 F, 2 Zn and 2 O", "bonds_broken": "3 Zn–O", "bonds_made": "1 Zn–O"}, "saddle": {"its_unstable_mode_moves_most": "F", "its_anions": [{"atom": "F", "its_metals_(and_how_many_O_each_has)": "In at 2.04 Å (4 O), In at 2.11 Å (5 O)", "Bader_charge_e": -0.78}], "atoms_within_3.5_Å_of_the_moving_F_xyz": "F 0.00 0.00 0.00; In -1.03 -1.72 0.43; In 0.13 1.85 -1.00; O 0.20 0.11 -2.47; O -0.33 -0.96 2.31; O 0.54 2.53 0.94; O -1.86 2.49 -0.26; O -0.68 -2.85 -1.35; O -2.97 -1.03 0.82; In -3.22 0.98 0.29; O 2.11 2.17 -1.61; O -3.01 0.25 -1.74", "imaginary_wavenumber_cm⁻¹": 93}, "end": {"it_is": "a fluoride ion", "its_anions": [{"atom": "F", "its_metals_(and_how_many_O_each_has)": "Zn at 2.18 Å (3 O), In at 2.21 Å (4 O), In at 2.46 Å (5 O)", "Bader_charge_e": -0.8}]}, "end_over_the_start_eV": {"r²SCAN": 0.17, "HSE06": 0.31, "DD-PBE0": 0.33, "HISS": 0.62, "HSE06, relaxed": 0.28}, "barrier_eV": {"r²SCAN": 0.4, "HSE06": 0.46, "DD-PBE0": 0.47, "HISS": 0.64, "HSE06, relaxed": 0.44}, "barrier's_range_across_methods": {"eV": 0.24, "percent_of_their_mean": 49}, "repeats": [{"method": "r²SCAN in VASP 6.6.1, with its usual PAW potentials (In_d, Ga_d, Zn, O and F), at 600 eV and at the same k-point and structures. Where a filled level lies within 0.5 eV of the conduction edge, the lower of a singlet and a triplet is taken. A charged cell's PBEsol start warns of BRMIX, as it begins from neutral atoms.", "barrier_eV": 0.35}], "zero-point_change_eV": -0.06, "rates": {"100 °C": {"prefactor_THz": 100.0, "log10_of_the_rate_per_second": {"r²SCAN": 8.5, "HSE06": 7.8, "DD-PBE0": 7.7, "HISS": 5.3, "HSE06, relaxed": 8.0}, "range_in_decades": 3.2}, "250 °C": {"prefactor_THz": 80.0, "log10_of_the_rate_per_second": {"r²SCAN": 10.0, "HSE06": 9.5, "DD-PBE0": 9.4, "HISS": 7.7, "HSE06, relaxed": 9.7}, "range_in_decades": 2.3}, "400 °C": {"prefactor_THz": 73.0, "log10_of_the_rate_per_second": {"r²SCAN": 10.8, "HSE06": 10.4, "DD-PBE0": 10.4, "HISS": 9.1, "HSE06, relaxed": 10.6}, "range_in_decades": 1.8}}, "notes": ["In HISS there is little or no barrier back, so the end wouldn't last."]}, {"hop": "F moves to another place", "its_move_Å": 3.59, "its_metals": {"kept": "none", "lost": "In3", "gained": "In3"}, "saddles_on_the_way": 1, "film's_change": {"furthest_move": "F by 3.59 Å", "move_over_0.5_Å": "1 F, 4 O, 2 Zn and 1 In", "bonds_broken": "5 In–O and 2 Zn–O", "bonds_made": "2 In–O, 1 Ga–O and 2 Zn–O"}, "saddle": {"its_unstable_mode_moves_most": "F", "its_anions": [{"atom": "F", "its_metals_(and_how_many_O_each_has)": "In at 2.16 Å (5 O), In at 2.21 Å (4 O)", "Bader_charge_e": -0.8}], "atoms_within_3.5_Å_of_the_moving_F_xyz": "F 0.00 0.00 0.00; In -1.21 1.78 0.00; In -1.03 -1.34 1.43; O 0.10 -2.44 0.12; O 0.76 2.04 -1.16; O -2.48 -0.01 0.63; O 1.79 0.46 1.90; In 0.27 0.58 -2.59; In 2.32 1.47 0.21; O -1.75 1.10 -1.95; O -0.92 2.37 1.99; In -3.04 -0.48 -1.42; O -0.33 -1.42 -3.08", "imaginary_wavenumber_cm⁻¹": 42}, "end": {"it_is": "a fluoride ion", "its_anions": [{"atom": "F", "its_metals_(and_how_many_O_each_has)": "In at 2.10 Å (4 O), In at 2.29 Å (5 O), In at 2.29 Å (6 O)", "Bader_charge_e": -0.8}]}, "end_over_the_start_eV": {"r²SCAN": 1.06, "HSE06": 1.24, "DD-PBE0": 1.26, "HISS": 1.63, "HSE06, relaxed": 1.2}, "barrier_eV": {"r²SCAN": 1.39, "HSE06": 1.55, "DD-PBE0": 1.57, "HISS": 1.92}, "barrier's_range_across_methods": {"eV": 0.52, "percent_of_their_mean": 33}, "zero-point_change_eV": -0.1, "rates": {"100 °C": {"prefactor_THz": 14000.0, "log10_of_the_rate_per_second": {"r²SCAN": -2.7, "HSE06": -4.8, "DD-PBE0": -5.1, "HISS": -9.7}, "range_in_decades": 7.1}, "250 °C": {"prefactor_THz": 10000.0, "log10_of_the_rate_per_second": {"r²SCAN": 2.6, "HSE06": 1.1, "DD-PBE0": 0.9, "HISS": -2.5}, "range_in_decades": 5.0}, "400 °C": {"prefactor_THz": 9000.0, "log10_of_the_rate_per_second": {"r²SCAN": 5.5, "HSE06": 4.3, "DD-PBE0": 4.2, "HISS": 1.6}, "range_in_decades": 3.9}}, "notes": ["At the saddle, a run in relaxed HSE06 failed.", "Its prefactor is unusually large, as the modes are much softer at the saddle. The harmonic rate may be too high."]}], "barriers_of_the_other_hops_that_were_found,_in_r²SCAN_at_the_lower_cutoff_eV": [1.43, 1.5, 1.76, 2.08, 2.38]}], "note_on_the_runs": "A run of rough relaxations has up to four, with the time of all and the steps of the longest.", "run_times": ["rough r²SCAN relaxations of a search, in our DFT code, 6 runs (175 atoms): 348 to 1,135 s each on 4 vCPUs (AMD EPYC, Intel Xeon).", "rough r²SCAN bands, with their saddles and descents, in our DFT code, 32 runs (175 atoms): 299 to 11,448 s each on 4 vCPUs (AMD EPYC, Intel Xeon).", "r²SCAN saddle search and single point, in our DFT code, 2 runs (175 atoms): 343 to 380 s each on 8 vCPUs (Intel Xeon).", "single points in HSE06, DD-PBE0, HISS, with the search for lower states, in our DFT code, 4 runs (175 atoms): 40 to 54 s each on one H100.", "HSE06 saddle search and single point, in our DFT code (175 atoms): 31 s on one H100.", "r²SCAN relaxation and single point, in our DFT code, 2 runs (175 atoms): 502 to 643 s each on 8 vCPUs (Intel Xeon).", "HSE06 relaxation and single point, in our DFT code, 2 runs (175 atoms): 23 s each on one H100.", "the whole cell's rough r²SCAN force constants, by finite differences, in our DFT code, 3 runs (175 atoms): 223 to 241 s each on one H100."]}